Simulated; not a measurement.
{"formula": "Fr2CuBrCl6", "space_group": "I4/mmm", "property": "Bader charges", "method": {"name": "r²SCAN+rVV10, with Bader's analysis of the density", "program": "our DFT code", "known_error": "In our tests on over 100 crystals, our DFT code's and VASP's mean charges of an element differed by 0.01 e in the median, and by about 0.3 e at most, in perchlorates, where our DFT code's match a calculation with all the electrons."}, "notes": ["A Bader charge is not an oxidation state: in a salt it's usually smaller, and in an alloy it also counts how the atoms share the space.", "Our own script averages the atoms' charges, and gives any maximum of the density on a bond between two like atoms of a non-metal or metalloid to those atoms.", "The values leave out spin–orbit coupling.", "The remaining notes are on the crystal's structure and ground state.", "Nearly all the compounds of Fr from which the hull is built are copies of like elements' compounds, so a missing competing phase is likelier than usual.", "r²SCAN+rVV10 puts Cu's and Ag's filled d levels too high, so such a compound's gap is typically 1 to 2 eV too narrow, and can close."], "structure": {"cell": {"a": 7.545, "c": 10.549}, "sites": [["Fr", "4d", 0, 0.5, 0.25], ["Cu", "2a", 0, 0, 0], ["Br", "2b", 0, 0, 0.5], ["Cl", "4e", 0, 0, 0.2736], ["Cl", "8h", 0.205, 0.205, 0]], "relaxed_in": "r²SCAN+rVV10", "starting_structure": "a guess, made by putting other elements into another crystal's structure, with its cell estimated from like compounds, by learned potentials and a fit to DFT's volumes"}, "values": {"mean_charges_e": {"Fr": 0.9, "Cu": 0.99, "Br": 0.26, "Cl": -0.51}, "mean_basin_volumes_Å3": {"Fr": 42.7, "Cu": 10.4, "Br": 25.8, "Cl": 29.8}}, "ground_state": {"method": "r²SCAN+rVV10", "program": "our DFT code", "energy_above_hull_meV_per_atom": 0, "magnetic_order": "none"}, "run_times": {"this_property": ["Our DFT code, r²SCAN+rVV10 single point with Bader charges (10 atoms, 5×5×5 k-mesh): 46 s on 4 vCPUs (Intel Xeon)."]}}